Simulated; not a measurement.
{"solid": "PtBr3", "about": "A crystal that was tested as a rival to conductors in their atomic layer deposition. It may be unstable, or no solid at these temperatures. It was relaxed from a database's structure, with no shaking. No other forms were searched, so this needn't be the lowest or the usual one.", "method": "Plane-wave PAW DFT, with no Hubbard U or spin–orbit coupling. rev-vdW-DF2 made the structures, and the other functionals are single points on those. Each energy had a search for lower electronic states, and is extrapolated to no smearing. optB88-vdW is close kin to rev-vdW-DF2, so their agreement shows little, and RPBE has no dispersion, which leaves layered and molecular crystals strained or unbound. Every functional's thermal terms come from rev-vdW-DF2's harmonic phonons (by phonopy), at a fixed volume, with no electronic, magnetic or configurational entropy. Melting, sublimation and other changes of phase are ignored.", "lab_check": "This sort of solid hasn't been checked against measurements here.", "formation_in_eV_an_atom": {"from": "solid Pt and Br₂ as an ideal gas at 1 bar", "static_energy": {"rev-vdW-DF2": -0.474, "r²SCAN+rVV10": -0.555, "optB88-vdW": -0.538, "RPBE": -0.221}, "agreement_on_that": "The methods agree on the sign, and range over 0.33 eV an atom, or 75% of their mean.", "enthalpy_at_298_K": {"rev-vdW-DF2": -0.459, "r²SCAN+rVV10": -0.54, "optB88-vdW": -0.523, "RPBE": -0.206}, "free_energy_at_200_°C": {"rev-vdW-DF2": -0.165, "r²SCAN+rVV10": -0.246, "optB88-vdW": -0.228, "RPBE": 0.088}, "free_energy_at_300_°C": {"rev-vdW-DF2": -0.105, "r²SCAN+rVV10": -0.186, "optB88-vdW": -0.168, "RPBE": 0.148}, "free_energy_at_400_°C": {"rev-vdW-DF2": -0.046, "r²SCAN+rVV10": -0.127, "optB88-vdW": -0.109, "RPBE": 0.208}}, "in_rev-vdW-DF2": {"space_group": "R-3 (148)", "volume_in_Å³_an_atom": 27.5, "shortest_distances_in_Å": {"Br–Pt": 2.468}, "structure": {"cell": {"a_Å": 13.277, "b_Å": 13.277, "c_Å": 13.277, "alpha": 114.913, "beta": 114.913, "gamma": 114.913}, "fractional_positions": "Pt 0.2236 0.7942 0.4676; Pt 0.7942 0.4676 0.2236; Pt 0.4676 0.2236 0.7942; Pt 0.7764 0.2058 0.5324; Pt 0.2058 0.5324 0.7764; Pt 0.5324 0.7764 0.2058; Pt 0.7552 0.9364 0.8325; Pt 0.9364 0.8325 0.7552; Pt 0.8325 0.7552 0.9364; Pt 0.2448 0.0636 0.1675; Pt 0.0636 0.1675 0.2448; Pt 0.1675 0.2448 0.0636; Br 0.7761 0.8376 0.3579; Br 0.8376 0.3579 0.7761; Br 0.3579 0.7761 0.8376; Br 0.2239 0.1624 0.6421; Br 0.1624 0.6421 0.2239; Br 0.6421 0.2239 0.1624; Br 0.5437 0.3929 0.0469; Br 0.3929 0.0469 0.5437; Br 0.0469 0.5437 0.3929; Br 0.4563 0.6071 0.9531; Br 0.6071 0.9531 0.4563; Br 0.9531 0.4563 0.6071; Br 0.6959 0.7725 0.5928; Br 0.5928 0.6959 0.7725; Br 0.7725 0.5928 0.6959; Br 0.3041 0.2275 0.4072; Br 0.4072 0.3041 0.2275; Br 0.2275 0.4072 0.3041; Br 0.1799 0.8983 0.9240; Br 0.9240 0.1799 0.8983; Br 0.8983 0.9240 0.1799; Br 0.8201 0.1017 0.0760; Br 0.0760 0.8201 0.1017; Br 0.1017 0.0760 0.8201; Br 0.3014 0.9644 0.7247; Br 0.7247 0.3014 0.9644; Br 0.9644 0.7247 0.3014; Br 0.6986 0.0356 0.2753; Br 0.2753 0.6986 0.0356; Br 0.0356 0.2753 0.6986; Br 0.3769 0.5340 0.1522; Br 0.1522 0.3769 0.5340; Br 0.5340 0.1522 0.3769; Br 0.6231 0.4660 0.8478; Br 0.8478 0.6231 0.4660; Br 0.4660 0.8478 0.6231"}, "phonons": {"atoms_in_the_supercell": 48, "highest_in_cm⁻¹_with_no_LO–TO_splitting": 230, "zero_point_energy_in_eV_an_atom": 0.024, "entropy_at_298_K_in_J/K_a_mole_of_formula_units": 168.9}}, "Kohn–Sham_gap_in_eV_on_the_k-mesh,_which_can_miss_the_band_edges_or_a_crossing": {"rev-vdW-DF2": 0.89, "r²SCAN+rVV10": 1.08, "optB88-vdW": 0.89, "RPBE": 0.94}, "run_times": ["rev-vdW-DF2 relaxation of a crystal (48 atoms): 42 s on 16 vCPUs (AMD EPYC).", "rev-vdW-DF2 single point, with a search for lower electronic states (48 atoms): 57 s on 16 vCPUs (AMD EPYC).", "r²SCAN+rVV10 single point, with a search for lower electronic states (48 atoms): 82 s on 16 vCPUs (AMD EPYC).", "optB88-vdW single point, with a search for lower electronic states (48 atoms): 53 s on 16 vCPUs (AMD EPYC).", "RPBE single point, with a search for lower electronic states (48 atoms): 43 s on 16 vCPUs (AMD EPYC).", "rev-vdW-DF2 forces for phonopy's finite displacements, in the DFT code (48 atoms): 325 s on 16 vCPUs (AMD EPYC)."]}